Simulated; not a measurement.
{"formula": "Y7Ru6Sn23", "space_group": "P-3m1", "property": "orbital make-up of the electronic states", "method": {"name": "r²SCAN, with Löwdin's projections of the states", "program": "our DFT code", "known_error": "In our tests on 61 crystals, our DFT code and VASP agreed within 0.05 eV on a centre and 1 point on a share nine times in ten, but another choice of orbitals often changes a share by 10 to 60% of itself, and typically moves a centre by 0.1 eV, or by 0.3 for an early metal's d and 0.7 for a metal's p."}, "notes": ["Our DFT code projects the states on free atoms' orbitals, made orthogonal by Löwdin's method, and our own script averages over energy, so counts and shares are approximate.", "A shell's centre is the mean energy of the middle 80% of its filled states, over all its element's atoms, and its marks are the means around their 10% and 90% points. Its count includes its share of the bonds, so a formally empty shell has one too.", "Energies are from the Fermi level, and states are counted down to −12 eV, or −17 for Y 4d, Sn 5s and Sn 5p. A shell may have gaps between its marks, so its centre is a mean and needn't be a level. Weight in a distant band can pull a mark far out, and the centre too.", "Densities of states are of both spins, and are converged to about 5%, except beside narrow peaks and in dips. Those at the Fermi level are averaged over about 0.1 eV, so beside a steep edge they take in its tail.", "The rest of the states lies in shells that aren't named, such as most elements' outer s, or in no orbital, as between the atoms. Most metals' empty p shells aren't projected on, so their neighbours' counts and shares take in part of that weight.", "The d shell of Y is wide enough to take in part of the neighbours' states, so its weight in the filled states and at the Fermi level can be too high.", "These states are calculated without spin–orbit coupling, which would split Sn 5p."], "structure": {"cell": {"a": 9.834, "c": 9.993}, "sites": [["Y", "1a", 0, 0, 0], ["Y", "6i", 0.484, 0.516, 0.302], ["Ru", "6i", 0.1693, 0.8307, 0.7979], ["Sn", "1b", 0, 0, 0.5], ["Sn", "2d", "1/3", "2/3", 0.1253], ["Sn", "2d", "1/3", "2/3", 0.8234], ["Sn", "6g", 0.348, 0, 0], ["Sn", "6i", 0.1166, 0.8834, 0.2778], ["Sn", "6i", 0.2227, 0.7773, 0.5386]], "relaxed_in": "r²SCAN", "starting_structure": "a guess, made by putting other elements into another crystal's structure, and relaxing or resizing it with learned potentials"}, "values": {"filled_shells": {"Y 4d": {"electrons_per_atom": 2.2, "centre_eV": -2.22, "lower_mark_eV": -6.9, "upper_mark_eV": -0.3}, "Ru 4d": {"electrons_per_atom": 7.6, "centre_eV": -1.96, "lower_mark_eV": -4.0, "upper_mark_eV": -0.6}, "Sn 5s": {"electrons_per_atom": 1.4, "centre_eV": -7.04, "lower_mark_eV": -9.5, "upper_mark_eV": -2.9}, "Sn 5p": {"electrons_per_atom": 2.5, "centre_eV": -2.69, "lower_mark_eV": -7.0, "upper_mark_eV": -0.5}}, "states_at_the_fermi_level_per_eV_per_atom": 0.38, "mean_states_per_eV_per_atom_in_ranges_from_the_fermi_level": {"−1.5 to 0 eV": 0.84, "−0.3 to 0 eV": 0.62, "0 to 0.3 eV": 0.22, "0 to 1.5 eV": 0.31}, "shares_at_the_fermi_level_percent": {"Sn 5p": 52, "Y 4d": 20, "Ru 4d": 20, "Sn 5s": 6, "the rest": 3}, "states_at_the_fermi_level_per_eV_per_atom_of_its_element": {"Y 4d": 0.39, "Ru 4d": 0.45, "Sn 5s": 0.034, "Sn 5p": 0.31}}, "ground_state": {"method": "r²SCAN", "program": "our DFT code", "energy_above_hull_meV_per_atom": 0, "magnetic_order": "none"}, "notes_on_the_results": {"notes": ["Within 1.5 eV of the Fermi level the density of states, per eV and atom and averaged over about 0.1 eV, is highest (1.10) at −0.80 eV. It stays above half of that from −1.73 to −0.08 eV, which reaches beyond those 1.5 eV. Within 1.5 eV of the Fermi level it is lowest (0.16) at +0.60 eV."]}, "run_times": {"this_property": ["Our DFT code, r²SCAN single point with density of states (36 atoms, 4×4×4 k-mesh, 448-point k-mesh for the density of states): 2.8 min on 16 vCPUs (Intel Xeon)."]}}